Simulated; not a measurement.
{"material": "P2₁2₁2₁ As₂O₅(100) on Pnma MoO₃(100)", "family": "junctions of semiconductors and insulators", "design": {"substrate": "MoO3", "film": "As2O5", "fit": 1}, "method": "Our DFT code. r²SCAN+rVV10 with PAW at 480 eV and a dipole correction, on two stoichiometric slabs that meet at one interface, in vacuum. A metal's slab is about 12 Å thick, and another's about 18 to 22 Å, or less in the densest crystals. The learned potential PET-MAD, with D3, thins the strained film, relaxes each slab's far face, and searches the placings of a few stored endings. It moves a magnetic metal, and some other magnets, only as a whole, and those thin as a usual metal does. For up to three pairs of endings, DFT then relaxes up to 6 Å on each side of the interface, with the rest of the film rigid, and the same atoms of each slab alone. The values are those of the pair with the highest work of separation less the cost of its two cuts, which is the potential's less what the bare slabs gain in DFT. Band edges are the unstrained bulk crystals' in HSE06, plus spin–orbit shifts from r²SCAN in VASP where an element is as heavy as Cu (in a magnet, only with Se, Br, Te or I). They are lined up by the atoms' potentials in each slab's middle, and followed to the interface along any field there. Where a metal's carriers enter r²SCAN's own bands, they are read just behind the relaxed atoms. The crystals were relaxed once beforehand in VASP's r²SCAN+rVV10, and PET-MAD ranked their faces.", "check_against_measurements": {"summary": "The valence offsets were compared with published measurements on 103 pairs, whatever face was measured, and the conduction offsets on 40, many of them derived from measured gaps. They were 0.91 and 0.93 eV off (root mean square). Half of the valence offsets were within 0.38 eV, but 19 missed by over 1 eV, and the worst by 3.9 eV. Sorted afterwards, those with a face that is said to be made neutral by a partly filled plane, or with a warning of a field, did no better than predicting no change, and those with a gap of over 6 eV were about 1.2 eV off. The work and the dipole are unchecked. About a fifth of the library was added after this comparison: most of its magnets, ordered alloys and semimetals, every crystal of over 24 atoms, and those with Pr, Nd or a noble gas.", "properties": {"valence offset": {"bar": "missed, with a mean error in a change of 0.92 eV, against a bar of 0.35 and 1.76 for predicting no change", "least_change_taken_as_resolved": "0.95 eV"}, "conduction offset": {"bar": "missed, with a mean error in a change of 0.70 eV, against a bar of 0.35 and 1.42 for predicting no change", "least_change_taken_as_resolved": "0.95 eV"}}}, "no_result": "In the learned potential PET-MAD the two crystals' atoms mix at once, so the search found no abrupt interface.", "run_times": ["HSE06 band edges of a bulk crystal in our DFT code (28 atoms): 14 s on 60 vCPUs (AMD EPYC).", "HSE06 band edges of a bulk crystal in our DFT code (16 atoms): 13 s on 16 vCPUs (Intel Xeon).", "r²SCAN+rVV10 potentials and edges of a bulk crystal in our DFT code, 2 runs (16 to 28 atoms): 6 to 23 s each on 16 vCPUs (AMD EPYC, Intel Xeon)."]}